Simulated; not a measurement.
{"formula": "V12PdPt3", "space_group": "Pmmm", "property": "magnetic ground state among collinear orders", "method": {"name": "r²SCAN", "program": "dft", "known_error": "On metals of V to Ni other than oxides and halides in our tests, it told rightly whether a magnet has a net moment or is an antiferromagnet in 82 of 96, made strong magnets' net moments 14% too large on average, and gave moments to 13 of 22 that have no magnetic order. Its competing phases and elements may have used any of our builds. Put on one zero, their energies agreed within 0.13 meV per atom in nine of ten, but about one magnetic run in fifty ended in another state."}, "notes": ["The moments are spins alone, and a site's is that within a sphere whose radius is about 0.4 of its atom's shortest bond.", "A label such as V3 counts that element's sites, in the structure's order.", "The values with spin–orbit coupling rest on a further run, with no atom moved and the spins started along c. All the others leave it out.", "Plain r²SCAN's moments in the antiferromagnetic metals that we tested were about right where the measured ones are large, but 1 to 2 μB too high where those are about 2 μB or less. Plain r²SCAN also gives moments, small or large, to many metals that have no magnetic order."], "caution": "Some of these results are doubtful; see the notes after them.", "structure": {"cell": {"a": 4.793, "b": 4.791, "c": 9.59}, "sites": [["V", "2m", 0, 0.252, 0], ["V", "2n", 0, 0.2519, 0.5], ["V", "2s", 0.5, 0, 0.1252], ["V", "2s", 0.5, 0, 0.375], ["V", "4x", 0.2475, 0.5, 0.2509], ["Pd", "1f", 0.5, 0.5, 0], ["Pt", "1h", 0.5, 0.5, 0.5], ["Pt", "2q", 0, 0, 0.2495]], "relaxed_in": "r²SCAN", "starting_structure": "a guess, made by putting other elements into another crystal's structure, and relaxing or resizing it with learned potentials"}, "values": {"magnetic_order": "antiferromagnetic", "kind_of_order_is_decided_in_this_method": true, "net_moment_μB_per_formula_unit": 0.0, "site_moments_μB": {"V3": [0.99, -0.99], "V4": [0.91, -0.91]}, "with_spin_orbit": {"sizes_of_spin_moments_μB": {"V": {"from": 0.0, "to": 0.98}}}, "without_it_on_the_same_k_points": {"sizes_of_spin_moments_μB": {"V": {"from": 0.0, "to": 1.0}}}, "list_of_orders": [{"order": "the ground state's order (spins opposed in all of the V3–V4 pairs at 2.39 Å, all of the V4–V4 pairs at 2.39 Å and none of the V3–V3 pairs at 4.78 Å)", "energy_meV_per_magnetic_atom": -34}, {"order": "spins opposed in all of the V3–V4 pairs at 2.39 Å, none of the V4–V4 pairs at 2.39 Å and all of the V3–V3 pairs at 4.78 Å (0.3 to 0.8 μB on V)", "energy_meV_per_magnetic_atom": -3.0}, {"order": "parallel spins (0.3 μB on only half of the V)", "energy_meV_per_magnetic_atom": 0}]}, "ground_state": {"method": "r²SCAN", "program": "dft", "energy_above_hull_meV_per_atom": 22}, "notes_on_the_results": {"notes": ["By their coarse meshes of k-points, the list's energies can be several meV off.", "Spins are opposed in all of the V3–V4 pairs at 2.40 Å and in all of the V4–V4 pairs at 2.40 Å. The spins form alternating (001) layers, 2.4 Å apart.", "This is the lowest state found from 13 collinear starts. The list's distances and energies, per magnetic atom, are from rougher runs with fewer k-points, on the structure relaxed from parallel spins. With the two compared states relaxed and with the full k-points, this state lies 38 meV per magnetic atom below parallel spins. The list leaves out further states, from +1.7 up. The atoms that count as magnetic here are 1/3 of the V."]}}